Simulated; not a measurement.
{"formula": "BiCmO3", "space_group": "C2/m", "property": "Bader charges", "method": {"name": "r²SCAN, with Bader's analysis of the density", "program": "our DFT code", "known_error": "In our tests on over 100 crystals, our DFT code's and VASP's mean charges of an element differed by 0.01 e in the median, and by about 0.3 e at most, in perchlorates, where our DFT code's match a calculation with all the electrons."}, "notes": ["Sites are numbered by element in the order of the structure's list, and are given only where an element's atoms differ by 0.05 e or more.", "A Bader charge is not an oxidation state: in a salt it's usually smaller, and in an alloy it also counts how the atoms share the space.", "Our own script averages the atoms' charges, and gives any maximum of the density on a bond between two like atoms of a non-metal or metalloid to those atoms.", "The values leave out spin–orbit coupling.", "The remaining notes are on the crystal's structure and ground state.", "Nearly all the compounds of Cm from which the hull is built are copies of like elements' compounds, so a missing competing phase is likelier than usual.", "The gap in r²SCAN is typically 20 to 30% too narrow, by our tests.", "With spin–orbit coupling a gap in r²SCAN is usually too narrow, so it needn't be nearer the real one than the gap without.", "r²SCAN can choose the wrong magnetic order, or give one to a crystal that really has none."], "caution": "The crystal's structure or ground state is in some doubt; see the notes after the results.", "structure": {"cell": {"a": 13.807, "b": 3.776, "c": 6.861, "beta": 118.7}, "sites": [["Bi", "4i", 0.1182, 0, 0.4568], ["Cm", "4i", 0.3668, 0, 0.029], ["O", "4i", 0.0615, 0, 0.7148], ["O", "4i", 0.2403, 0, 0.1724], ["O", "4i", 0.4261, 0, 0.752]], "relaxed_in": "r²SCAN", "starting_structure": "a guess, made by putting other elements into another crystal's structure, with its cell estimated from like compounds, by learned potentials and a fit to DFT's volumes"}, "values": {"mean_charges_e": {"Bi": 1.86, "Cm": 2.09, "O": -1.32}, "charges_of_unlike_sites_e": {"O1": -1.29, "O2": -1.36, "O3": -1.31}, "mean_basin_volumes_Å3": {"Bi": 19.7, "Cm": 17.1, "O": 13.9}}, "ground_state": {"method": "r²SCAN", "program": "our DFT code", "energy_above_hull_meV_per_atom": 0, "magnetic_order": "antiferromagnetic"}, "notes_on_the_results": {"notes": ["The remaining notes are on the crystal's structure and ground state.", "In rougher runs, whose k-points may differ, another magnetic order lies only 0.2 meV per Cm above the one that is given, and has a gap in r²SCAN that is about 0.5 eV narrower."]}, "run_times": {"this_property": ["Our DFT code, r²SCAN single point with Bader charges (10 atoms, 240 k-points, spin-polarised): 32 s on 16 vCPUs (Intel Xeon)."]}}